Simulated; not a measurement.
{"material": "P6₃mc CdSe(10-10) on Fm-3m Rb₂PbCl₆(111)", "family": "junctions of semiconductors and insulators", "design": {"substrate": "Rb2PbCl6", "film": "CdSe", "fit": 1}, "method": "One abrupt interface between two stoichiometric slabs in vacuum, at 0 K, with the film strained to the substrate. Indices are on the axes of each space group's standard setting. Each crystal was relaxed beforehand in r²SCAN+rVV10 in VASP. The learned potential PET-MAD ranked its faces and endings, and with D3 chose the arrangement, and but for magnetic metals and some other magnets set the film's thinning and inner displacements and each slab's far face, which DFT holds as they are. r²SCAN+rVV10 in our DFT code (PAW, 480 eV, dipole correction) relaxed up to 6 Å on each side of the interface, and the same atoms of each slab alone, for up to three pairs of endings. The values are those of the pair with the highest work of separation less the cost of its two cuts, which is the potential's less what the bare slabs gain in DFT. Band edges are those of the unstrained bulk crystals in HSE06, plus any spin–orbit shift from r²SCAN in VASP, lined up by the atoms' potentials in each slab's middle, and followed to the interface along any field there.", "check_against_measurements": {"summary": "The valence offsets were compared with published measurements on 103 pairs, whatever face was measured, and the conduction offsets on 40, many of them derived from measured gaps. They were 0.91 and 0.93 eV off (root mean square). Half of the valence offsets were within 0.38 eV, but 19 missed by over 1 eV, and the worst by 3.9 eV. Sorted afterwards, those with a face that is said to be made neutral by a partly filled plane, or with a warning of a field, did no better than predicting no change, and those with a gap of over 6 eV were about 1.2 eV off. The work and the dipole are unchecked. About a fifth of the library was added after this comparison: most of its magnets, ordered alloys and semimetals, every crystal of over 24 atoms, and those with Pr, Nd or a noble gas.", "properties": {"valence offset": {"bar": "missed, with a mean error in a change of 0.92 eV, against a bar of 0.35 and 1.76 for predicting no change", "least_change_taken_as_resolved": "0.95 eV"}, "conduction offset": {"bar": "missed, with a mean error in a change of 0.70 eV, against a bar of 0.35 and 1.42 for predicting no change", "least_change_taken_as_resolved": "0.95 eV"}}}, "known_limit": "Our DFT code often warns that a k-mesh, which is shifted off Γ, lacks the crystal's symmetry. For 107 bulk crystals with that warning, the HSE06 gaps were within 0.1 eV of VASP's. Its effect on the slabs is untested.", "warnings": ["Nothing tests how far the two crystals would react in time, or whether this interface could be grown. Other faces, endings or oxygen contents can give very different values."], "caution": "Some of these results are doubtful; see the notes after them.", "substrate": {"formula": "Rb2PbCl6", "space_group": "Fm-3m", "lattice_lengths_A": [10.141, 10.141, 10.141], "face": "(111)", "cells_in_the_ending": 1, "outer_planes_before_relaxing": "RbCl₃, Pb at 1.5 Å, RbCl₃ at 2.9 Å", "on_the_relaxed_bare_face": "each element's outermost atom lies at a depth of 0.0 Å for Cl, 0.3 Å for Rb and 1.4 Å for Pb", "hse06_gap_eV": 2.28, "r2scan_rvv10_gap_without_spin_orbit_coupling_eV": 1.46, "spin_orbit_coupling_included": true, "bare_ionisation_energy_eV": 7.91, "bare_electron_affinity_eV": 5.63}, "film": {"formula": "CdSe", "space_group": "P6_3mc", "lattice_lengths_A": [4.328, 4.328, 7.049], "face": "(10-10)", "cells_in_the_ending": 1, "outer_planes_before_relaxing": "CdSe, CdSe at 1.2 Å", "on_the_relaxed_bare_face": "each element's outermost atom lies at a depth of 0.0 Å for Se and 0.9 Å for Cd", "note": "The lattice lengths are the unstrained crystal's, and the bare levels the strained film's.", "hse06_gap_eV": 1.46, "r2scan_rvv10_gap_without_spin_orbit_coupling_eV": 1.08, "spin_orbit_coupling_included": true, "bare_ionisation_energy_eV": 6.21, "bare_electron_affinity_eV": 4.76}, "fit": "3 cells of CdSe(10-10) on 2 of Rb₂PbCl₆(111), with [0001] along [10-1], in 89.1 Å² and 144 atoms; the film is strained by +1.7% and −4.3% in the plane and +1.6% along its normal", "values": {"valence_offset_eV": 1.78, "conduction_offset_eV": 0.96, "work_of_separation_J_per_m2": 0.36, "shortest_distance_across_A": 2.21, "interface_dipole_eV": 0.08, "alignment": "staggered (type II), with the lower conduction edge in Rb₂PbCl₆ and the higher valence edge in CdSe"}, "standard_errors": {}, "definitions": {"valence_offset_eV": "The film's valence edge less the substrate's.", "conduction_offset_eV": "The film's conduction edge less the substrate's.", "work_of_separation_J_per_m2": "The energy to part the interface into two relaxed slabs, with the film still strained.", "shortest_distance_across_A": "The shortest distance between an atom of the substrate and one of the film.", "interface_dipole_eV": "How far joining raises the film's levels against the substrate's, from where a common vacuum level puts them."}, "search": ["the learned potential PET-MAD, with D3's dispersion, relaxed 32 placings, and has a work of separation of 0.39 J/m² for this one", "Rb₂PbCl₆ ends, before relaxing and in one cell of its face, in RbCl₃, Pb at 1.5 Å, RbCl₃ at 2.9 Å", "CdSe ends, before relaxing and in one cell of its face, in CdSe, CdSe at 1.2 Å"], "other_endings": [], "bonding": "shortest distance across 2.21 Å (Se–Cl, the film's atom first); contacts within 1.17 times their covalent radii and 0.7 Å of both atoms' shortest: Se–Cl 1.1 per nm² at 2.21 Å, Cd–Cl 3.4 per nm² at 2.47–2.78 Å, Se–Rb 2.2 per nm² at 3.38–3.75 Å", "structure": {"cell_A": [[7.171, 0.0, 0.0], [0.0, 12.42, 0.0], [0.0, 0.0, 57.6]], "symbols": "Rb Cl Cl Cl Pb Cl Cl Cl Rb Rb Cl Cl Cl Pb Cl Cl Cl Rb Rb Cl Cl Cl Pb Cl Cl Cl Rb Rb Cl Cl Cl Pb Cl Cl Cl Rb Rb Cl Cl Cl Pb Cl Cl Cl Rb Rb Cl Cl Cl Pb Cl Cl Cl Rb Rb Cl Cl Cl Pb Cl Cl Cl Rb Rb Cl Cl Cl Pb Cl Cl Cl Rb Cd Se Cd Se Cd Se Cd Se Cd Se Cd Se Cd Se Cd Se Cd Se Cd Se Cd Se Cd Se Cd Se Cd Se Cd Se Cd Se Cd Se Cd Se Cd Se Cd Se Cd Se Cd Se Cd Se Cd Se Cd Se Cd Se Cd Se Cd Se Cd Se Cd Se Cd Se Cd Se Cd Se Cd Se Cd Se Cd Se", "substrate_atoms": 72, "positions_from_the_learned_potential_A": [[0.0, 4.14, 7.01], [5.35, 1.05, 6.75], [3.58, 4.12, 6.74], [1.81, 1.06, 6.74], [0.0, 0.0, 8.16], [5.36, 5.19, 9.68], [7.17, 2.05, 9.68], [1.81, 5.19, 9.68], [3.59, 2.07, 9.72], [0.0, 0.0, 12.63], [1.79, 3.1, 12.63], [3.59, 0.0, 12.63], [5.38, 3.1, 12.63], [3.59, 2.07, 14.09], [5.38, 1.04, 15.56], [3.59, 4.14, 15.56], [1.79, 1.04, 15.56], [0.0, 4.14, 15.56], [3.59, 2.07, 18.48], [5.38, 5.17, 18.49], [0.0, 2.07, 18.49], [1.79, 5.17, 18.49], [0.0, 4.14, 19.95], [1.79, 3.11, 21.41], [7.17, 6.21, 21.41], [5.38, 3.11, 21.41], [0.0, 0.0, 21.41], [7.15, 4.1, 24.2], [5.39, 0.86, 24.16], [3.79, 4.03, 24.85], [1.8, 1.0, 24.57], [7.03, 0.02, 25.88], [4.9, 4.68, 28.85], [6.8, 2.2, 27.13], [1.35, 4.9, 27.88], [3.49, 1.9, 27.22], [3.59, 10.35, 7.01], [1.76, 7.26, 6.75], [7.17, 10.33, 6.74], [5.4, 7.27, 6.74], [3.59, 6.21, 8.16], [1.78, 11.4, 9.68], [3.58, 8.26, 9.68], [5.4, 11.4, 9.68], [0.0, 8.28, 9.72], [3.59, 6.21, 12.63], [5.38, 9.31, 12.63], [7.17, 6.21, 12.63], [1.79, 9.31, 12.63], [0.0, 8.28, 14.09], [1.79, 7.25, 15.56], [7.17, 10.35, 15.56], [5.38, 7.25, 15.56], [3.59, 10.35, 15.56], [0.0, 8.28, 18.48], [1.79, 11.38, 18.49], [3.59, 8.28, 18.49], [5.38, 11.38, 18.49], [3.59, 10.35, 19.95], [5.38, 9.32, 21.41], [3.59, 12.42, 21.41], [1.79, 9.32, 21.41], [3.59, 6.21, 21.41], [3.63, 10.28, 24.12], [1.65, 6.98, 24.62], [0.29, 10.33, 24.52], [5.2, 7.36, 24.4], [3.55, 6.28, 26.22], [1.51, 11.78, 27.91], [2.58, 8.47, 28.34], [5.14, 11.15, 27.02], [6.94, 8.23, 26.91], [4.3, 8.7, 49.97], [1.95, 8.7, 50.86], [1.25, 6.63, 49.43], [5.71, 6.63, 49.27], [4.8, 10.77, 46.77], [2.15, 10.77, 46.9], [1.26, 8.7, 45.53], [5.78, 8.7, 45.49], [4.85, 8.7, 43.02], [2.2, 8.7, 43.06], [1.26, 6.63, 41.73], [5.78, 6.63, 41.69], [4.85, 10.77, 39.21], [2.2, 10.77, 39.25], [1.26, 8.7, 37.92], [5.78, 8.7, 37.88], [4.85, 8.7, 35.4], [2.2, 8.7, 35.44], [1.28, 6.63, 34.13], [5.82, 6.63, 34.13], [4.92, 10.75, 31.45], [2.23, 10.83, 31.69], [1.25, 8.73, 30.45], [5.84, 8.72, 30.1], [4.3, 0.42, 49.97], [1.95, 0.42, 50.86], [1.25, 10.77, 49.43], [5.71, 10.77, 49.27], [4.8, 2.49, 46.77], [2.15, 2.49, 46.9], [1.26, 0.42, 45.53], [5.78, 0.42, 45.49], [4.85, 0.42, 43.02], [2.2, 0.42, 43.06], [1.26, 10.77, 41.73], [5.78, 10.77, 41.69], [4.85, 2.49, 39.21], [2.2, 2.49, 39.25], [1.26, 0.42, 37.92], [5.78, 0.42, 37.88], [4.85, 0.42, 35.4], [2.2, 0.42, 35.44], [1.21, 10.77, 34.11], [5.74, 10.77, 34.03], [4.74, 2.17, 31.77], [2.1, 2.41, 31.47], [0.88, 0.24, 30.37], [5.52, 0.45, 30.07], [4.3, 4.56, 49.97], [1.95, 4.56, 50.86], [1.25, 2.49, 49.43], [5.71, 2.49, 49.27], [4.8, 6.63, 46.77], [2.15, 6.63, 46.9], [1.26, 4.56, 45.53], [5.78, 4.56, 45.49], [4.85, 4.56, 43.02], [2.2, 4.56, 43.06], [1.26, 2.49, 41.73], [5.78, 2.49, 41.69], [4.85, 6.63, 39.21], [2.2, 6.63, 39.25], [1.26, 4.56, 37.92], [5.78, 4.56, 37.88], [4.85, 4.56, 35.4], [2.2, 4.56, 35.44], [1.34, 2.48, 34.02], [5.83, 2.5, 34.12], [4.9, 6.97, 31.68], [2.28, 6.64, 31.73], [1.39, 4.65, 30.31], [5.82, 4.54, 30.85]], "relaxed_positions_A": [[0.0, 4.14, 7.01], [5.35, 1.05, 6.75], [3.58, 4.12, 6.74], [1.81, 1.06, 6.74], [0.0, 0.0, 8.16], [5.36, 5.19, 9.68], [7.17, 2.05, 9.68], [1.81, 5.19, 9.68], [3.59, 2.07, 9.72], [0.0, 0.0, 12.63], [1.79, 3.1, 12.63], [3.59, 0.0, 12.63], [5.38, 3.1, 12.63], [3.59, 2.07, 14.09], [5.38, 1.04, 15.56], [3.59, 4.14, 15.56], [1.79, 1.04, 15.56], [0.0, 4.14, 15.56], [3.59, 2.07, 18.48], [5.38, 5.17, 18.49], [0.0, 2.07, 18.49], [1.79, 5.17, 18.49], [0.0, 4.14, 19.95], [1.79, 3.11, 21.41], [7.17, 6.21, 21.41], [5.38, 3.11, 21.41], [0.0, 0.0, 21.41], [7.15, 4.11, 24.24], [5.4, 0.86, 24.17], [3.74, 4.01, 24.82], [1.8, 0.99, 24.57], [7.03, 0.01, 25.89], [4.87, 4.72, 28.81], [6.8, 2.2, 27.11], [1.32, 4.93, 27.82], [3.5, 1.9, 27.24], [3.59, 10.35, 7.01], [1.76, 7.26, 6.75], [7.17, 10.33, 6.74], [5.4, 7.27, 6.74], [3.59, 6.21, 8.16], [1.78, 11.4, 9.68], [3.58, 8.26, 9.68], [5.4, 11.4, 9.68], [0.0, 8.28, 9.72], [3.59, 6.21, 12.63], [5.38, 9.31, 12.63], [7.17, 6.21, 12.63], [1.79, 9.31, 12.63], [0.0, 8.28, 14.09], [1.79, 7.25, 15.56], [7.17, 10.35, 15.56], [5.38, 7.25, 15.56], [3.59, 10.35, 15.56], [0.0, 8.28, 18.48], [1.79, 11.38, 18.49], [3.59, 8.28, 18.49], [5.38, 11.38, 18.49], [3.59, 10.35, 19.95], [5.38, 9.32, 21.41], [3.59, 12.42, 21.41], [1.79, 9.32, 21.41], [3.59, 6.21, 21.41], [3.62, 10.27, 24.15], [1.65, 7.02, 24.57], [0.29, 10.34, 24.52], [5.21, 7.34, 24.37], [3.53, 6.27, 26.2], [1.48, 11.75, 27.86], [2.6, 8.46, 28.28], [5.13, 11.16, 27.0], [6.93, 8.21, 26.91], [4.31, 8.7, 49.95], [1.96, 8.7, 50.84], [1.27, 6.63, 49.41], [5.72, 6.63, 49.25], [4.81, 10.77, 46.75], [2.17, 10.78, 46.88], [1.28, 8.71, 45.52], [5.8, 8.7, 45.48], [4.86, 8.7, 43.0], [2.21, 8.71, 43.04], [1.28, 6.64, 41.71], [5.8, 6.63, 41.67], [4.86, 10.77, 39.19], [2.21, 10.78, 39.23], [1.28, 8.71, 37.9], [5.8, 8.7, 37.86], [4.86, 8.7, 35.39], [2.21, 8.71, 35.43], [1.29, 6.64, 34.12], [5.83, 6.63, 34.11], [4.93, 10.75, 31.43], [2.24, 10.82, 31.66], [1.27, 8.72, 30.42], [5.86, 8.71, 30.07], [4.31, 0.42, 49.95], [1.96, 0.42, 50.84], [1.27, 10.77, 49.41], [5.72, 10.77, 49.25], [4.81, 2.49, 46.75], [2.17, 2.5, 46.88], [1.28, 0.43, 45.52], [5.8, 0.42, 45.48], [4.86, 0.42, 43.0], [2.21, 0.43, 43.04], [1.28, 10.78, 41.71], [5.8, 10.77, 41.67], [4.86, 2.49, 39.19], [2.21, 2.5, 39.23], [1.28, 0.43, 37.9], [5.8, 0.42, 37.86], [4.86, 0.42, 35.39], [2.21, 0.43, 35.43], [1.23, 10.77, 34.1], [5.75, 10.77, 34.0], [4.74, 2.17, 31.74], [2.11, 2.42, 31.45], [0.88, 0.26, 30.42], [5.52, 0.45, 30.04], [4.31, 4.56, 49.95], [1.96, 4.56, 50.84], [1.27, 2.49, 49.41], [5.72, 2.49, 49.25], [4.81, 6.63, 46.75], [2.17, 6.64, 46.88], [1.28, 4.57, 45.52], [5.8, 4.56, 45.48], [4.86, 4.56, 43.0], [2.21, 4.57, 43.04], [1.28, 2.5, 41.71], [5.8, 2.49, 41.67], [4.86, 6.63, 39.19], [2.21, 6.64, 39.23], [1.28, 4.57, 37.9], [5.8, 4.56, 37.86], [4.86, 4.56, 35.39], [2.21, 4.57, 35.43], [1.34, 2.49, 34.03], [5.84, 2.5, 34.09], [4.91, 6.97, 31.67], [2.29, 6.63, 31.7], [1.38, 4.66, 30.28], [5.83, 4.53, 30.79]], "largest_force_eV_per_A": 0.068}, "notes_on_the_results": {"warnings": ["The joined cell has rearranged, moving an atom of Cl in Rb₂PbCl₆ by 1.7 Å, and another search could end elsewhere.", "The crystals have begun to react or mix, and the values include that. These atoms have lost at least half of their shortest bonds to their own crystal, and are bonded to the other: 1 Cl of Rb₂PbCl₆ (from Pb to Se)."]}, "run_times": ["structure search with the learned potential PET-MAD and D3 (144 atoms): 278 s on 16 vCPUs (AMD EPYC).", "r²SCAN+rVV10 potentials and edges of a bulk crystal in our DFT code, 2 runs (4 to 9 atoms): 5 to 6 s each on 16 vCPUs (AMD EPYC).", "HSE06 band edges of a bulk crystal in our DFT code, 2 runs (4 to 9 atoms): 6 to 26 s each on 16 vCPUs (AMD EPYC, Intel Xeon).", "r²SCAN+rVV10 relaxation of a slab in our DFT code, 3 runs (72 to 144 atoms): 21 to 617 s each on 16 vCPUs (AMD EPYC, Intel Xeon).", "r²SCAN+rVV10 single point of a slab in our DFT code, 3 runs (72 to 144 atoms): 42 to 997 s each on 16 vCPUs (AMD EPYC, Intel Xeon)."]}